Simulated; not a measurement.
{"formula": "FrFe2Se3", "space_group": "Cmcm", "property": "orbital make-up of the electronic states", "method": {"name": "r²SCAN+rVV10, with Löwdin's projections of the states", "program": "our DFT code", "known_error": "In our tests on 61 crystals, our DFT code and VASP agreed within 0.05 eV on a centre and 1 point on a share nine times in ten, but another choice of orbitals often changes a share by 10 to 60% of itself, and typically moves a centre by 0.1 eV, or by 0.3 for an early metal's d and 0.7 for a metal's p."}, "notes": ["Our DFT code projects the states on free atoms' orbitals, made orthogonal by Löwdin's method, and our own script averages over energy, so counts and shares are approximate.", "A shell's centre is the mean energy of the middle 80% of its filled states, over all its element's atoms, and its marks are the means around their 10% and 90% points. Its count includes its share of the bonds, so a formally empty shell has one too.", "Energies are from the valence-band top, and states are counted down to −12 eV, or −17 for Se 4p. A shell may have gaps between its marks, so its centre is a mean and needn't be a level. Weight in a distant band can pull a mark far out, and the centre too.", "The shares of the highest filled and the lowest empty state are means over any states that are degenerate with them. Those within 0.3 eV can differ, since a flatter band nearby can outweigh that state.", "The rest of the states lies in shells that aren't named, such as most elements' outer s, or in no orbital, as between the atoms. Most metals' empty p shells aren't projected on, so their neighbours' counts and shares take in part of that weight.", "These states are calculated without spin–orbit coupling, which would split Se 4p.", "The remaining notes are on the crystal's structure and ground state.", "Nearly all the compounds of Fr from which the hull is built are copies of like elements' compounds, so a missing competing phase is likelier than usual.", "Without a U, the gap in r²SCAN+rVV10 of a compound with moments on an open d shell can be several times too narrow.", "r²SCAN+rVV10 can choose the wrong magnetic order, or give one to a crystal that really has none."], "structure": {"cell": {"a": 9.871, "b": 11.969, "c": 5.75}, "sites": [["Fr", "4c", 0, 0.1605, 0.25], ["Fe", "8e", 0.3638, 0, 0], ["Se", "4c", 0, 0.6213, 0.25], ["Se", "8g", 0.2343, 0.8885, 0.25]], "relaxed_in": "r²SCAN+rVV10", "starting_structure": "a guess, made by putting other elements into another crystal's structure, with its cell estimated from like compounds, by learned potentials and a fit to DFT's volumes"}, "values": {"filled_shells": {"Fe 3d": {"electrons_per_atom": 6.4, "centre_eV": -3.07, "lower_mark_eV": -4.6, "upper_mark_eV": -0.6}, "Se 4p": {"electrons_per_atom": 4.8, "centre_eV": -2.46, "lower_mark_eV": -4.7, "upper_mark_eV": -0.6}}, "shares_within_0.3_eV_of_the_valence_band_top_percent": {"Fe 3d": 54, "Se 4p": 41, "the rest": 5}, "shares_within_0.3_eV_of_the_conduction_band_bottom_percent": {"Fe 3d": 75, "Se 4p": 19, "the rest": 7}, "shares_of_the_highest_filled_state_percent": {"Se 4p": 60, "Fe 3d": 36, "the rest": 4}, "shares_of_the_lowest_empty_state_percent": {"Fe 3d": 70, "Se 4p": 21, "the rest": 9}}, "ground_state": {"method": "r²SCAN+rVV10", "program": "our DFT code", "energy_above_hull_meV_per_atom": 0, "magnetic_order": "antiferromagnetic"}, "run_times": {"this_property": ["Our DFT code, r²SCAN+rVV10 single point with density of states (24 atoms, 60 k-points, 320-point k-mesh for the density of states, spin-polarised): 7.9 min on 16 vCPUs (Intel Xeon)."]}}